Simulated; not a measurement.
{"series": "Adsorption of AlCl3 on wurtzite ZnO(10-10), beyond DFT", "what_changes": "how the surface is ended", "about": "These values are gathered from the members' own records, and the series may have further members that aren't given here. A pair of members is compared in the methods that have both. The methods disagree on it if two put it in opposite orders, each by more than any stated margin, and it's otherwise too close to tell if one is within that margin. Signs are counted likewise. A percentage is null where the mean size is within the margin. Agreement between methods doesn't show that they're right.", "quantities": [{"quantity": "adsorption energy, in eV", "methods_and_checks": ["Plane-wave PAW DFT, with one adsorbate in a periodic slab's cell. A learned potential proposed the poses, r²SCAN+rVV10 relaxed the best, and the other functionals took its lowest structure, which they relaxed again on metals and left as it was elsewhere, so another form may be lower in them. Each value is for the lowest structure found in which the adsorbate stays whole, counted from the clean slab and the free adsorbate, and is negative for binding. A member that reacted in every start, or in effect in its lowest structure, is missing. Reactions weren't searched for and no barrier was calculated, so a member with no remark on a lower product may be only metastable too. Members can also differ in their cell, as each one's coverage shows, and unlike surfaces in their slab's thickness and in how fully they're ended. The methods beyond DFT are single points on r²SCAN+rVV10's structures. The RPA takes the whole slab and PBEsol's orbitals, and rSE adds renormalised single excitations. A CCSD(T)-corrected value is RPA+rSE's on the slab, or failing that r²SCAN+rVV10's, plus CCSD(T)'s difference from it on a capped cluster."], "members": [{"member": "bare wurtzite ZnO(10-10)", "note": "0.7 per nm²; Al bonded to the surface's O at 1.87 Å; counted from the monomer, though its vapour can be largely dimers; in r²SCAN+rVV10 its class is unchecked against measurements; in RPA+rSE its class is unchecked against measurements", "RPA+rSE": -3.58, "RPA": -3.31, "r²SCAN+rVV10": -3.75, "rev-vdW-DF2": -3.31, "RPBE-D3": -3.39, "HSE06-D3": -3.89, "ωB97M-V": -3.87}, {"member": "fluorinated wurtzite ZnO(10-10), with 11.9 F per nm²", "note": "0.7 per nm²; Al bonded to the surface's O at 1.74 Å, with 2 Zn–F and 1 Zn–O bonds of the slab opened; counted from a metastable form of the clean slab; counted from the monomer, though its vapour can be largely dimers; the search also met a lower product of a reaction, at -3.04 eV in r²SCAN+rVV10; in r²SCAN+rVV10 its class is unchecked against measurements; in RPA+rSE its class is unchecked against measurements", "RPA+rSE": -2.22, "RPA": -1.76, "r²SCAN+rVV10": -2.4, "rev-vdW-DF2": -1.62, "RPBE-D3": -1.13, "HSE06-D3": -2.15, "ωB97M-V": -2.3}, {"member": "hydroxylated wurtzite ZnO(10-10), with 3.0 terminal OH, 3.0 bridging OH and 3.0 H₂O per nm²", "note": "0.7 per nm²; Al bonded to the surface's O at 1.84 Å, hydrogen-bonded, with 1 O–H bond of the slab opened; counted from the monomer, though its vapour can be largely dimers; in r²SCAN+rVV10 its class is unchecked against measurements; in RPA+rSE its class is unchecked against measurements", "RPA+rSE": -2.53, "RPA": -2.25, "r²SCAN+rVV10": -2.71, "rev-vdW-DF2": -2.23, "RPBE-D3": -2.13, "HSE06-D3": -2.74, "ωB97M-V": -2.72}], "agreement": {"margin": 0.05, "all methods": {"on_each_member's_sign": {"agree": 3, "disagree": 0}, "on_each_pair's_order": {"agree": 3, "disagree": 0}}, "RPA against RPA+rSE": {"on_each_member's_sign": {"agree": 3, "disagree": 0}, "on_each_pair's_order": {"agree": 3, "disagree": 0}, "mean_difference": 0.337, "mean_absolute_difference_as_percent_of_the_mean_size": 12.1, "mean_absolute_difference_in_changes_between_members_as_percent_of_their_mean_size": 14.0}, "r²SCAN+rVV10 against RPA+rSE": {"on_each_member's_sign": {"agree": 3, "disagree": 0}, "on_each_pair's_order": {"agree": 3, "disagree": 0}, "mean_difference": -0.177, "mean_absolute_difference_as_percent_of_the_mean_size": 6.4, "mean_absolute_difference_in_changes_between_members_as_percent_of_their_mean_size": 0.7}, "rev-vdW-DF2 against RPA+rSE": {"on_each_member's_sign": {"agree": 3, "disagree": 0}, "on_each_pair's_order": {"agree": 3, "disagree": 0}, "mean_difference": 0.39, "mean_absolute_difference_as_percent_of_the_mean_size": 14.0, "mean_absolute_difference_in_changes_between_members_as_percent_of_their_mean_size": 24.3}, "RPBE-D3 against RPA+rSE": {"on_each_member's_sign": {"agree": 3, "disagree": 0}, "on_each_pair's_order": {"agree": 3, "disagree": 0}, "mean_difference": 0.56, "mean_absolute_difference_as_percent_of_the_mean_size": 20.2, "mean_absolute_difference_in_changes_between_members_as_percent_of_their_mean_size": 66.2}, "HSE06-D3 against RPA+rSE": {"on_each_member's_sign": {"agree": 3, "disagree": 0}, "on_each_pair's_order": {"agree": 3, "disagree": 0}, "mean_difference": -0.15, "mean_absolute_difference_as_percent_of_the_mean_size": 7.1, "mean_absolute_difference_in_changes_between_members_as_percent_of_their_mean_size": 27.9}, "ωB97M-V against RPA+rSE": {"on_each_member's_sign": {"agree": 3, "disagree": 0}, "on_each_pair's_order": {"agree": 3, "disagree": 0}, "mean_difference": -0.187, "mean_absolute_difference_as_percent_of_the_mean_size": 6.7, "mean_absolute_difference_in_changes_between_members_as_percent_of_their_mean_size": 15.4}}}]}